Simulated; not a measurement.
{"series": "Wet etching by OH⁻, with 3 further water molecules: In(OH)₂(H₂O) bound to a metal through O", "what_changes": "the group that leaves", "about": "These values are gathered from the members' own records, and the series may have further members that aren't given here. A pair of members is compared in the methods that have both. The methods disagree on it if two put it in opposite orders, each by more than any stated margin, and it's otherwise too close to tell if one is within that margin. Signs are counted likewise. A percentage is null where the mean size is within the margin. Agreement between methods doesn't show that they're right.", "quantities": [{"quantity": "the free-energy barrier at 25 °C, in kJ/mol, as the largest rise from the separate reactants, their complex or an intermediate", "methods_and_checks": ["Each cluster is a free molecule, whose name gives the bond that breaks after a dash, or as atoms 1 and 2 of its SMILES, and one step's rate isn't a film's etch rate. The functionals' values are def2-TZVPD single points by PySCF 2.15.1, in SMD water unless another continuum is named, on B3LYP-D4's structures, which a learned potential proposed, and with B3LYP-D4's vibrations. Any CCSD(T) is Psi4 1.11's DLPNO, with MP2's correction to the basis limit and ωB97M-V's solvation. The separate reactants are the cluster alone, and the etchant with its waters, each at 1 mol/L but for water, which is pure. Every method's barrier is along the path whose top is the lowest found by ωB97M-V, though it may start from a minimum beside that path, and every method's highest free energy is on that same path, which needn't be the lowest by the other methods. These calculations missed their check against measurements. ωB97M-V's barriers are 13 kJ/mol (17%) off on average for molecules in water, and order 49 of 53 clearly different pairs rightly, but its differences are about as far off as the measured ones are large. Against films' etch rates it's 27 kJ/mol (30%) off for Si, Ge and their compounds, and 44 (54%) too low for metals' oxides. It orders only 24 of 35 clear pairs of films rightly, and wrongly makes nitride faster than silica in dilute HF, and Ge slower than Si in H₂O₂.", "A metal starts with at most four neighbours here, fewer than it has in many solids, and so may react far more easily than its film. Its levels include its uptake of water, which is taken to be fast, so they aren't like for like with a nonmetal's. It can take up only the case's own few waters, which it shares with any second metal, so it may still have too few.", "Water's own path also runs in such a bath, so a barrier above water's doesn't mean that this etchant slows the step."], "members": [{"member": "In(OH)₂(H₂O)–OIn(OH)₂(H₂O)", "note": "Hydrolysis. The cluster's form has OH(In) and OH(In)(In) in place of the named form's O(In)(In) and OH₂(In), since none was found that is clearly lower by ωB97M-V.", "ωB97M-V": 32.7, "PBE0-D3(BJ)": 18.9, "r²SCAN-D4": 31.3, "LC-ωPBE-D3(BJ)": 26.0, "ωB97M-V in C-PCM": 29.1}, {"member": "In(OH)₂(H₂O)–OZn(OH)(H₂O)₂", "note": "Hydrolysis. The cluster's form has OH(In) and OH(In)(Zn) in place of the named form's O(In)(Zn) and OH₂(In), since none was found that is clearly lower by ωB97M-V.", "ωB97M-V": 38.8, "PBE0-D3(BJ)": 34.2, "r²SCAN-D4": 40.9, "LC-ωPBE-D3(BJ)": 36.8, "ωB97M-V in C-PCM": 44.2}, {"member": "In(OH)₂(H₂O)–OSn(OH)₃", "note": "Hydrolysis.", "ωB97M-V": 40.9, "PBE0-D3(BJ)": 34.1, "r²SCAN-D4": 36.5, "LC-ωPBE-D3(BJ)": 38.5, "ωB97M-V in C-PCM": 35.6}], "agreement": {"margin": 4.0, "all methods": {"on_each_member's_sign": {"agree": 3, "disagree": 0}, "on_each_pair's_order": {"agree": 2, "disagree": 0, "too_close_to_tell": 1}}, "PBE0-D3(BJ) against ωB97M-V": {"on_each_member's_sign": {"agree": 3, "disagree": 0}, "on_each_pair's_order": {"agree": 2, "disagree": 0, "too_close_to_tell": 1}, "mean_difference": -8.4, "mean_absolute_difference_as_percent_of_the_mean_size": 22.4, "mean_absolute_difference_in_changes_between_members_as_percent_of_their_mean_size": 112.2}, "r²SCAN-D4 against ωB97M-V": {"on_each_member's_sign": {"agree": 3, "disagree": 0}, "on_each_pair's_order": {"agree": 2, "disagree": 0, "too_close_to_tell": 1}, "mean_difference": -1.23, "mean_absolute_difference_as_percent_of_the_mean_size": 7.0, "mean_absolute_difference_in_changes_between_members_as_percent_of_their_mean_size": 79.3}, "LC-ωPBE-D3(BJ) against ωB97M-V": {"on_each_member's_sign": {"agree": 3, "disagree": 0}, "on_each_pair's_order": {"agree": 2, "disagree": 0, "too_close_to_tell": 1}, "mean_difference": -3.7, "mean_absolute_difference_as_percent_of_the_mean_size": 9.9, "mean_absolute_difference_in_changes_between_members_as_percent_of_their_mean_size": 57.3}, "ωB97M-V in C-PCM against ωB97M-V": {"on_each_member's_sign": {"agree": 3, "disagree": 0}, "on_each_pair's_order": {"agree": 2, "disagree": 0, "too_close_to_tell": 1}, "mean_difference": -1.17, "mean_absolute_difference_as_percent_of_the_mean_size": 12.7, "mean_absolute_difference_in_changes_between_members_as_percent_of_their_mean_size": 130.5}}}, {"quantity": "the path's highest free energy above the separate reactants at 25 °C, in kJ/mol", "methods_and_checks": ["Each cluster is a free molecule, whose name gives the bond that breaks after a dash, or as atoms 1 and 2 of its SMILES, and one step's rate isn't a film's etch rate. The functionals' values are def2-TZVPD single points by PySCF 2.15.1, in SMD water unless another continuum is named, on B3LYP-D4's structures, which a learned potential proposed, and with B3LYP-D4's vibrations. Any CCSD(T) is Psi4 1.11's DLPNO, with MP2's correction to the basis limit and ωB97M-V's solvation. The separate reactants are the cluster alone, and the etchant with its waters, each at 1 mol/L but for water, which is pure. Every method's barrier is along the path whose top is the lowest found by ωB97M-V, though it may start from a minimum beside that path, and every method's highest free energy is on that same path, which needn't be the lowest by the other methods. These calculations missed their check against measurements. ωB97M-V's barriers are 13 kJ/mol (17%) off on average for molecules in water, and order 49 of 53 clearly different pairs rightly, but its differences are about as far off as the measured ones are large. Against films' etch rates it's 27 kJ/mol (30%) off for Si, Ge and their compounds, and 44 (54%) too low for metals' oxides. It orders only 24 of 35 clear pairs of films rightly, and wrongly makes nitride faster than silica in dilute HF, and Ge slower than Si in H₂O₂.", "A metal starts with at most four neighbours here, fewer than it has in many solids, and so may react far more easily than its film. Its levels include its uptake of water, which is taken to be fast, so they aren't like for like with a nonmetal's. It can take up only the case's own few waters, which it shares with any second metal, so it may still have too few.", "Water's own path also runs in such a bath, so a barrier above water's doesn't mean that this etchant slows the step."], "members": [{"member": "In(OH)₂(H₂O)–OIn(OH)₂(H₂O)", "ωB97M-V": -36.1, "PBE0-D3(BJ)": -28.9, "r²SCAN-D4": -44.2, "LC-ωPBE-D3(BJ)": -27.7, "ωB97M-V in C-PCM": -69.0}, {"member": "In(OH)₂(H₂O)–OZn(OH)(H₂O)₂", "ωB97M-V": 0.5, "PBE0-D3(BJ)": 1.5, "r²SCAN-D4": -7.5, "LC-ωPBE-D3(BJ)": 8.6, "ωB97M-V in C-PCM": -19.9}, {"member": "In(OH)₂(H₂O)–OSn(OH)₃", "ωB97M-V": -93.9, "PBE0-D3(BJ)": -72.1, "r²SCAN-D4": -102.6, "LC-ωPBE-D3(BJ)": -82.6, "ωB97M-V in C-PCM": -116.1}], "agreement": {"margin": 4.0, "all methods": {"on_each_member's_sign": {"agree": 2, "disagree": 1}, "on_each_pair's_order": {"agree": 3, "disagree": 0}}, "PBE0-D3(BJ) against ωB97M-V": {"on_each_member's_sign": {"agree": 2, "disagree": 0, "too_close_to_tell": 1}, "on_each_pair's_order": {"agree": 3, "disagree": 0}, "mean_difference": 10.0, "mean_absolute_difference_as_percent_of_the_mean_size": 23.0, "mean_absolute_difference_in_changes_between_members_as_percent_of_their_mean_size": 22.0}, "r²SCAN-D4 against ωB97M-V": {"on_each_member's_sign": {"agree": 2, "disagree": 0, "too_close_to_tell": 1}, "on_each_pair's_order": {"agree": 3, "disagree": 0}, "mean_difference": -8.27, "mean_absolute_difference_as_percent_of_the_mean_size": 19.0, "mean_absolute_difference_in_changes_between_members_as_percent_of_their_mean_size": 0.7}, "LC-ωPBE-D3(BJ) against ωB97M-V": {"on_each_member's_sign": {"agree": 2, "disagree": 0, "too_close_to_tell": 1}, "on_each_pair's_order": {"agree": 3, "disagree": 0}, "mean_difference": 9.27, "mean_absolute_difference_as_percent_of_the_mean_size": 21.3, "mean_absolute_difference_in_changes_between_members_as_percent_of_their_mean_size": 3.4}, "ωB97M-V in C-PCM against ωB97M-V": {"on_each_member's_sign": {"agree": 2, "disagree": 0, "too_close_to_tell": 1}, "on_each_pair's_order": {"agree": 3, "disagree": 0}, "mean_difference": -25.2, "mean_absolute_difference_as_percent_of_the_mean_size": 57.9, "mean_absolute_difference_in_changes_between_members_as_percent_of_their_mean_size": 13.2}}}]}